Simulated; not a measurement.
{"property": "ideal shear strength", "host": "HfN", "host_structure": "rock-salt", "load": "shear on (0 0 1) along [1 1 0]", "series": ["Ideal strengths of rock-salt HfN", "The ideal strength of rock-salt crystals in shear on (0 0 1) along [1 1 0]"], "definition": "The crystal's (0 0 1) planes, whose normal is z, are sheared evenly towards [1 1 0], which is x, with its atoms and the other five stresses relaxed. The ideal strength is the first peak of the true stress against the engineering strain, along a path that keeps the cell's periodicity and the symmetry that the load leaves. It is an upper bound for a crystal with no defects, and real ones usually fail far below it.", "method": "r²SCAN, PBEsol and RPBE each relaxed the crystal and followed its own path, in VASP 6.6.1 (a patched build), in a cell of 2 atoms with 6,859 k-points and Methfessel–Paxton smearing of 0.2 eV. All values are from plane waves to 600 eV and the PAW datasets Hf_sv_GW and N_GW_new. Stresses were corrected for the basis's Pulay stress. An optimiser of ours relaxed whatever the load's symmetry leaves free, until what was left should change the stress by about 1% or 0.02 GPa, though a point, even the peak, can be some 6% high where the crystal is about to give way. The highest point was then nudged, within that symmetry, and relaxed again more tightly. A fall of under 2% or 0.12 GPa isn't counted as a peak. The peak is the highest calculated point, so its strain can be off by half a step, and its stress can be about 2% low. The runs had no spin, and at the highest stress a start from parallel moments found no lower state. r²SCAN's path was tested near its highest stress, and further back if it was unstable there. The test took the phonons by finite displacements (Phonopy), at the 16 wavevectors of a supercell of 32 atoms with 192 k-points, and long waves in every direction from the elastic constants under that stress. It misses instabilities at other wavevectors, and any that has healed by that strain. Wavevectors are in the conventional cell's reciprocal vectors. There is no spin–orbit coupling, zero-point motion or temperature.", "known_errors": "On the cases calculated so far, the main method missed its check against published measurements, most of them taken from abstracts or at second hand: a crystal's lowest limit in shear differed from the stress at an indenter's first pop-in by 38% (1.9 GPa) at the median of 22 crystals, and was the higher in 12, and the order was right in 83% of the pairs whose measurements differ by over 30%. In a sample of cases, a finer k-mesh with less smearing moved most peaks by under 1%, but several metals' by up to 7%. Where a curve pauses, the mesh can also decide whether that pause counts as the first peak, and so change the value severalfold. Single points in a second code, our DFT code, on the same structures gave most peak stresses within 2%, and all over 1 GPa within 6%. A metal's first slope is less certain than its peak. ", "peak_stress_GPa": {"r2SCAN": 30.8, "PBEsol": 31.1, "RPBE": 26.7}, "agreement": "The methods span 4.4 GPa, or 15% of their mean size.", "strain_at_the_peak_percent": {"r2SCAN": 28.0, "PBEsol": 29.8, "RPBE": 28.0}, "how_the_path_ends": {"r2SCAN, PBEsol and RPBE": "The stress passes through a smooth peak."}, "earlier_instability": "In r²SCAN no tested phonon or long wave is clearly unstable at a strain of 24.5%, where the stress is 97% of its highest.", "peak_stress_over_modulus_under_this_load_r2SCAN": 0.231, "unstrained_crystal": {"space_group": "Fm-3m (225)", "conventional_cell_to_which_the_indices_refer": {"r2SCAN": {"a_ang": 4.523}, "PBEsol": {"a_ang": 4.504}, "RPBE": {"a_ang": 4.573}}, "modulus_under_this_load_from_the_elastic_constants_r2SCAN_GPa": 133, "the_same_from_a_parabola_through_the_path's_first_three_points_r2SCAN_GPa": 133, "structure_r2SCAN": {"cell_ang": [[1.599, 1.599, 2.261], [1.599, -1.599, 2.261], [3.198, 0.0, 0.0]], "atoms_ang": ["Hf 0.000 0.000 0.000", "N 3.198 0.000 2.261"]}}, "path_r2SCAN": {"columns": ["strain_percent", "stress_GPa", "energy_meV_per_atom", "volume_change_percent", "strain_along_z_percent", "the_Hf–N_bond_that_stretches_most_ang"], "rows": ["0.0 | 0.0 | 0.0 | 0.0 | 0.0 | 2.261", "1.4 | 1.87 | 0.9 | 0.0 | 0.0 | 2.262", "3.5 | 4.72 | 5.9 | 0.0 | 0.0 | 2.263", "7.0 | 9.46 | 23.8 | 0.0 | 0.1 | 2.268", "10.5 | 14.3 | 53.9 | 0.1 | 0.2 | 2.279", "14.0 | 19.2 | 96.5 | 0.2 | 0.5 | 2.294", "17.5 | 23.6 | 151.3 | 0.3 | 0.9 | 2.315", "21.0 | 27.4 | 217.2 | 0.5 | 1.5 | 2.344", "24.5 | 29.8 | 291.0 | 0.9 | 2.5 | 2.383", "28.0 | 30.8 | 369.1 | 1.6 | 4.0 | 2.435", "31.5 | 30.1 | 446.4 | 2.8 | 6.0 | 2.501"]}, "tests_of_stability_r2SCAN": {"columns": ["strain_percent", "lowest_phonon", "stiffness_of_the_softest_long_wave_GPa"], "rows": ["24.5 | 1.87 THz at q = (0.5, 0, 0.5) | 38.6"]}, "path_PBEsol_strain_percent_and_stress_GPa": "0.0 0.0; 1.4 1.79; 3.5 4.5; 7.0 9.03; 10.5 13.8; 14.0 18.5; 17.5 22.9; 21.0 26.7; 24.5 29.5; 28.0 31.0; 29.8 31.1; 31.5 31.0; 33.2 30.3; 35.0 28.8", "path_RPBE_strain_percent_and_stress_GPa": "0.0 0.0; 1.4 1.63; 3.5 4.13; 7.0 8.33; 10.5 12.7; 14.0 17.0; 17.5 21.0; 21.0 24.3; 24.5 26.3; 28.0 26.7; 29.8 26.2; 31.5 24.4", "at_the_highest_stress_r2SCAN": {"space_group": "C2/m (12)", "stresses_xx_yy_zz_yz_xz_xy_GPa_tension_positive": [-0.01, 0.0, -0.02, 0.0, 30.8, 0.0], "bonds_in_the_cell_with_their_lengths_unstrained_and_here_ang": ["2 Hf–N: 2.26 to 2.43", "4 Hf–N: 2.26 to 2.24"], "structure": {"cell_ang": [[2.197, 1.598, 2.351], [2.197, -1.598, 2.351], [3.128, 0.0, 0.0]], "atoms_ang": ["Hf 0.000 0.000 0.000", "N 3.761 0.000 2.351"]}}, "run_times": ["r²SCAN relaxation of the crystal, in VASP (2 atoms): 272 s on 16 vCPUs (AMD EPYC).", "r²SCAN relaxations along the path, in VASP (2 atoms): 1,171 s on 16 vCPUs (AMD EPYC).", "r²SCAN single point at the peak, and a trial of moments, in VASP (2 atoms): 661 s on 16 vCPUs (AMD EPYC).", "r²SCAN phonons and stiffness of the unstrained crystal, in VASP (32 atoms): 1,156 s on 32 vCPUs (AMD EPYC).", "r²SCAN phonons and stiffness of the strained crystal, in VASP (32 atoms): 5,248 s on 32 vCPUs (AMD EPYC).", "PBEsol relaxation of the crystal, in VASP (2 atoms): 43 s on 16 vCPUs (AMD EPYC).", "PBEsol relaxations along the path, in VASP (2 atoms): 1,160 s on 16 vCPUs (AMD EPYC).", "RPBE relaxation of the crystal, in VASP (2 atoms): 23 s on 16 vCPUs (AMD EPYC).", "RPBE relaxations along the path, in VASP (2 atoms): 980 s on 16 vCPUs (Intel Xeon)."]}